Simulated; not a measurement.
{"title": "Ordered monolayers of R–SH (R = 11-hydroxyundecyl) on bare Ni(111)", "method": "Plane-wave PAW DFT in VASP 6.6.1, at 0 K with no vibrations. rev-vdW-DF2 relaxed the structures, and r²SCAN+rVV10, optB88-vdW and BEEF-vdW are single points on those. The three vdW-DFs use VASP's recommended PAW datasets at 500 eV, and r²SCAN+rVV10 harder ones at 600 eV. The single points have real-space projectors, a dipole correction and on a metal a finer mesh of k-points than the relaxations. Smearing is Gaussian, of 0.15 eV on a metal and otherwise 0.03, and energies are extrapolated to none. At each density, rigid molecules with extended chains were packed from random starts, the learned potential PET-MAD-S with D3 relaxed and varied the best of those, and DFT relaxed the lowest few. The free molecule is the lowest of up to four conformers, with its chain extended. The face is a ferromagnet, with collinear spins.", "known_errors": "This kind of calculation missed our marks against measured monolayers, each of which was compared at its measured density, or else at the one with the lowest energy per molecule. For 33 layers the change of work function was off by 0.5 to 0.6 eV (69 to 87%, by the functional), mostly too negative, which is about as poor as guessing one value. Only 8 of those were measured from a clean face, and there rev-vdW-DF2 was off by 0.4 eV (56%). The tilts of 22 were off by 23° (109%), mostly too large. The thicknesses of 13 were off by 18%, and the densities of 18 by 19%, both mostly too small. The energies are unchecked. A second, harder search of 55 random layers found a packing over 0.1 eV lower for 3 of them, by up to 0.3 eV (16%). It moved their changes of work function, which depend strongly on the packing, by about 0.14 eV (12%) on average, and by up to 1.6 eV. Finer k-points moved 16 layers' energies by at most 0.02 eV (0.3% on average). The layer is a perfect crystal with at most three molecules in its cell, on a flat face. So small a cell can space the heads unevenly, which overstates a layer's crowding. A real layer has disordered chains, domains and pinholes, and may rebuild the face, as thiolates do on Cu, Ag and Au by binding adatoms. The search started from the stated form of the head, with acidic protons free to move, so another form may be lower. No barrier to forming the layer, or to its falling apart, was calculated. The energies leave out the entropy that a gas loses on binding, and any solvent, so they don't by themselves say which density forms. ", "face": {"name": "bare Ni(111)", "made": "The slab was cut from the bulk crystal, with 4 atomic layers. The lowest 2 are held at the bulk's places. It keeps the lattice constants of r²SCAN+rVV10, and was relaxed again in each layer's own cell."}, "molecule": {"formula": "C₁₁H₂₄OS", "smiles": "SCCCCCCCCCCCO", "R": "11-hydroxyundecyl"}, "equation": "R–SH → RS* + ½ H₂", "notation": "* marks what is on the face, and a negative energy is downhill from the clean face and the gas. A tilt is from the face's normal, and the thickness runs from the clean face's highest atom to each molecule's highest, both other than H, and is averaged over the cell's molecules. The change of work function is that of the vacuum level over the face, against that under the slab. The change of moment is the whole cell's spin less the clean slab's, and is uncertain by about 0.2 μB, a third of a thiolate's.", "layers": [{"molecules_per_nm²": 5.5, "area_per_molecule_Å²": 18.2, "molecules_in_the_cell": 2, "k_points": "5×10, and 4×7 in r²SCAN+rVV10", "energy_of_the_equation_per_molecule_eV": {"rev-vdW-DF2": -2.61, "r²SCAN+rVV10": -2.78, "optB88-vdW": -2.97, "BEEF-vdW": -1.9}, "energy_per_area_in_rev-vdW-DF2_eV_per_nm²": -14.3, "change_of_work_function_eV": {"rev-vdW-DF2": -2.03, "r²SCAN+rVV10": -1.87, "optB88-vdW": -1.96, "BEEF-vdW": -1.79}, "change_of_moment_per_molecule_μB": {"rev-vdW-DF2": -0.3, "r²SCAN+rVV10": -0.3, "optB88-vdW": -0.3, "BEEF-vdW": -0.2}, "work_function_of_the_clean_slab_eV": {"rev-vdW-DF2": 5.37, "r²SCAN+rVV10": 5.02, "optB88-vdW": 5.39, "BEEF-vdW": 5.28}, "tilt_of_each_tail_degrees": [22, 23], "thickness_Å": 15.8, "gauche_bonds_within_the_cell's_tails": 0, "each_molecule's_bonds_to_the_face_Å": ["S–Ni 2.16, S–Ni 2.19, S–Ni 2.41", "S–Ni 2.17, S–Ni 2.19, S–Ni 2.74"], "packings_relaxed_with_the_potential": 80, "DFT's_other_packings_above_it_eV_per_molecule": [0.01, 0.11]}, {"molecules_per_nm²": 4.81, "area_per_molecule_Å²": 20.8, "molecules_in_the_cell": 1, "k_points": "10×10, and 7×7 in r²SCAN+rVV10", "energy_of_the_equation_per_molecule_eV": {"rev-vdW-DF2": -2.59, "r²SCAN+rVV10": -2.75, "optB88-vdW": -2.93, "BEEF-vdW": -1.9}, "energy_per_area_in_rev-vdW-DF2_eV_per_nm²": -12.5, "change_of_work_function_eV": {"rev-vdW-DF2": -2.65, "r²SCAN+rVV10": -2.54, "optB88-vdW": -2.59, "BEEF-vdW": -2.44}, "change_of_moment_per_molecule_μB": {"rev-vdW-DF2": -0.5, "r²SCAN+rVV10": -0.4, "optB88-vdW": -0.5, "BEEF-vdW": -0.5}, "work_function_of_the_clean_slab_eV": {"rev-vdW-DF2": 5.38, "r²SCAN+rVV10": 5.0, "optB88-vdW": 5.39, "BEEF-vdW": 5.28}, "tilt_of_each_tail_degrees": [36], "thickness_Å": 14.0, "gauche_bonds_within_the_cell's_tails": 0, "each_molecule's_bonds_to_the_face_Å": ["S–Ni 2.15, S–Ni 2.16, S–Ni 2.37"], "packings_relaxed_with_the_potential": 58, "DFT's_other_packings_above_it_eV_per_molecule": [0.02, 0.05]}, {"molecules_per_nm²": 3.85, "area_per_molecule_Å²": 26.0, "molecules_in_the_cell": 1, "k_points": "7×10, and 5×8 in r²SCAN+rVV10", "energy_of_the_equation_per_molecule_eV": {"rev-vdW-DF2": -2.61, "r²SCAN+rVV10": -2.82, "optB88-vdW": -2.96, "BEEF-vdW": -1.73}, "energy_per_area_in_rev-vdW-DF2_eV_per_nm²": -10.1, "change_of_work_function_eV": {"rev-vdW-DF2": -1.54, "r²SCAN+rVV10": -1.44, "optB88-vdW": -1.51, "BEEF-vdW": -1.35}, "change_of_moment_per_molecule_μB": {"rev-vdW-DF2": -0.3, "r²SCAN+rVV10": -0.2, "optB88-vdW": -0.3, "BEEF-vdW": -0.2}, "work_function_of_the_clean_slab_eV": {"rev-vdW-DF2": 5.37, "r²SCAN+rVV10": 5.0, "optB88-vdW": 5.39, "BEEF-vdW": 5.28}, "tilt_of_each_tail_degrees": [52], "thickness_Å": 11.1, "gauche_bonds_within_the_cell's_tails": 0, "each_molecule's_bonds_to_the_face_Å": ["S–Ni 2.17, S–Ni 2.19, S–Ni 2.75"], "packings_relaxed_with_the_potential": 61, "DFT's_other_packings_above_it_eV_per_molecule": [0.02, 0.03]}], "between_the_densities": {"molecules_per_nm²_with_the_lowest_energy_per_molecule": {"rev-vdW-DF2": 3.85, "r²SCAN+rVV10": 3.85, "optB88-vdW": 5.5, "BEEF-vdW": 5.5}, "one_density_is_within_0.05_eV_of_the_lowest_in_every_method": true, "energy_of_each_added_molecule_eV": {"from 3.85 to 4.81 per nm²": {"rev-vdW-DF2": -2.5, "r²SCAN+rVV10": -2.5, "optB88-vdW": -2.8, "BEEF-vdW": -2.6}, "from 4.81 to 5.50 per nm²": {"rev-vdW-DF2": -2.7, "r²SCAN+rVV10": -3.0, "optB88-vdW": -3.2, "BEEF-vdW": -1.9}}, "note": "An added molecule's energy is a small difference between two layers, which magnifies their errors several times."}, "structure_of_one_layer": {"molecules_per_nm²": 4.81, "cell_Å": [[-2.45, 4.244, 0.0], [-4.901, 0.0, 0.0], [0.0, 0.0, 42.0]], "atoms_Å": ["Ni -3.68 3.54 1.00 held", "Ni -2.45 2.83 3.00 held", "Ni -6.12 2.12 5.01", "Ni -4.89 1.38 7.09", "Ni -2.45 1.41 1.00 held", "Ni -1.23 0.71 3.00 held", "Ni -7.36 4.25 5.05", "Ni -6.13 3.55 7.02", "Ni -6.13 3.54 1.00 held", "Ni -4.90 2.83 3.00 held", "Ni -3.68 2.13 5.02", "Ni -2.44 1.41 6.98", "Ni -4.90 1.41 1.00 held", "Ni -3.68 0.71 3.00 held", "Ni -4.90 4.25 5.01", "Ni -3.65 3.55 7.08", "S -4.74 2.73 8.76", "C -3.60 2.28 10.16", "C -4.09 1.05 10.88", "C -3.35 0.84 12.21", "C -3.76 -0.44 12.93", "C -3.09 -0.61 14.29", "C -3.46 -1.90 15.00", "C -2.80 -2.06 16.37", "C -3.18 -3.35 17.07", "C -2.53 -3.51 18.45", "C -2.90 -4.82 19.13", "C -2.23 -4.99 20.48", "O -2.64 -6.27 21.02", "H -2.58 2.15 9.75", "H -3.61 3.17 10.81", "H -3.96 0.17 10.23", "H -5.18 1.14 11.08", "H -2.26 0.82 12.03", "H -3.54 1.71 12.87", "H -4.86 -0.45 13.06", "H -3.52 -1.32 12.29", "H -3.35 0.26 14.93", "H -1.99 -0.56 14.16", "H -3.20 -2.76 14.36", "H -4.57 -1.95 15.11", "H -3.08 -1.19 17.01", "H -1.70 -2.00 16.25", "H -4.28 -3.41 17.18", "H -2.90 -4.21 16.43", "H -2.82 -2.66 19.09", "H -1.43 -3.45 18.34", "H -2.62 -5.68 18.49", "H -4.00 -4.87 19.26", "H -2.53 -4.17 21.16", "H -1.13 -4.95 20.37", "H -2.11 -6.44 21.82"]}, "run_times": ["rev-vdW-DF2 relaxation of a molecule in VASP, with the learned potential PET-MAD-S choosing the steps, 4 runs (37 atoms): 345 to 493 s each on 32 vCPUs (AMD EPYC, Intel Xeon).", "single points of a molecule in VASP, in rev-vdW-DF2, optB88-vdW, BEEF-vdW (37 atoms): 361 s on 32 vCPUs (AMD EPYC).", "single points of a molecule in VASP, in r²SCAN+rVV10 (37 atoms): 386 s on 32 vCPUs (Intel Xeon).", "rev-vdW-DF2 relaxation of a molecule in VASP, with the learned potential PET-MAD-S choosing the steps (2 atoms): 160 s on 8 vCPUs (AMD EPYC).", "single points of a molecule in VASP, in rev-vdW-DF2, optB88-vdW, BEEF-vdW (2 atoms): 206 s on 8 vCPUs (AMD EPYC).", "single points of a molecule in VASP, in r²SCAN+rVV10 (2 atoms): 183 s on 8 vCPUs (AMD EPYC).", "search over packings with the learned potential PET-MAD-S and D3 (100 atoms): 493 s on 32 vCPUs (AMD EPYC).", "rev-vdW-DF2 relaxation in VASP, with the learned potential PET-MAD-S choosing the steps, 9 runs (52 to 100 atoms): 2,390 to 24,572 s each on 32 vCPUs (AMD EPYC, Intel Xeon).", "rev-vdW-DF2 relaxation in VASP, with the learned potential PET-MAD-S choosing the steps, 7 runs (16 to 28 atoms): 1,385 to 5,487 s each on 16 vCPUs (AMD EPYC).", "single points in VASP, in rev-vdW-DF2, optB88-vdW, BEEF-vdW, with spin, 8 runs (16 to 100 atoms): 2,346 to 10,540 s each on 32 vCPUs (AMD EPYC, Intel Xeon).", "single points in VASP, in r²SCAN+rVV10, with spin, 6 runs (16 to 100 atoms): 5,152 to 18,298 s each on 32 vCPUs (AMD EPYC, Intel Xeon).", "search over packings with the learned potential PET-MAD-S and D3, 2 runs (52 to 56 atoms): 258 to 260 s each on 16 vCPUs (AMD EPYC)."]}